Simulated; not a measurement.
{"formula": "MgGa2Te4", "space_group": "R-3m", "property": "phonon spectrum", "method": {"name": "harmonic phonons by finite displacements in r²SCAN+rVV10", "program": "The DFT code for the forces and phonopy 4.13 for the interpolation, with our own scripts for the force constants and sums", "known_error": "In our tests of r²SCAN on insulators without moments, the highest optical frequency at Γ, without any longitudinal shift, was typically 1.3% from the measured one (91 crystals) and the entropy at 298 K 1.2% (62), with nine in ten within about 6 and 4%, but one soft polar mode was 30% too low."}, "notes": ["The force constants are from frozen waves at 4 distinct wavevectors, on a superlattice that is at least 8 Å across. The softest waves were calculated again with more k-points.", "The band gap in r²SCAN+rVV10 is too small for Born charges, so the LO–TO splitting is left out near Γ, and the top of each band of modes may be too low. So may the highest frequency, and any gap between the bands may be too wide or not be real.", "The sums over the modes are given whether or not the crystal survives to each temperature, and leave out anharmonicity and thermal expansion.", "An instability between the calculated wavevectors could be missed, as could a weak one to a uniform strain.", "The Debye temperature is that of a Debye spectrum with the same mean frequency, and can lie far from the usual one, which rests on the sound waves.", "The dispersion's lines are in the reciprocal axes of the conventional cell, and run from Γ up to the wave that doubles the primitive cell. A point with * is interpolated, which is least sure for the lowest branches, and can make a real mode imaginary. On a superlattice under 10 Å across, a low mode with * can be off by half or more, as one was in our test of HfVGe. Without the LO–TO splitting, its longitudinal modes may be too low at ζ = 0, and any interpolated point is less sure.", "Wavevectors q are in the reciprocal axes of the conventional cell.", "The values leave out spin–orbit coupling.", "The remaining notes are on the crystal's structure and ground state.", "With spin–orbit coupling a gap in r²SCAN+rVV10 is usually too narrow, so it needn't be nearer the real one than the gap without."], "caution": "Some of these results are doubtful; see the notes after them.", "values": {"has_imaginary_modes": false, "highest_frequency_cm-1": 271, "optical_frequencies_at_gamma_cm-1": [29, 29, 29, 29, 67, 76, 76, 125, 146, 161, 161, 161, 161, 238, 238, 250, 256, 263], "frequencies_at_zone_boundary_cm-1": {"q = (0, 0, 3/2)": [13, 13, 23, 23, 24, 31, 31, 60, 76, 76, 127, 145, 161, 161, 161, 161, 238, 238, 256, 263, 268], "q = (1/2, 0, 1/2)": [32, 58, 60, 62, 63, 65, 85, 89, 89, 117, 133, 137, 152, 153, 180, 182, 196, 234, 235, 240, 271], "q = (0, 1/2, 1)": [33, 56, 60, 62, 66, 66, 87, 88, 89, 116, 132, 138, 152, 153, 178, 184, 196, 233, 236, 240, 270]}, "dispersion_cm-1": {"(ζ, 0, 0)": {"ζ = 0": [0, 0, 0, 29, 29, 29, 29, 67, 76, 76, 125, 146, 161, 161, 161, 161, 238, 238, 250, 256, 263], "ζ = 3/8*": [30, 49, 53, 54, 57, 69, 88, 90, 91, 111, 130, 134, 153, 155, 178, 180, 204, 235, 239, 240, 266], "ζ = 3/4*": [25, 31, 42, 42, 47, 71, 79, 82, 83, 95, 125, 136, 156, 158, 172, 174, 227, 239, 245, 249, 257], "ζ = 9/8*": [17, 19, 31, 32, 36, 47, 52, 66, 78, 80, 125, 142, 160, 160, 165, 166, 239, 242, 249, 256, 262], "ζ = 3/2": [33, 56, 60, 62, 66, 66, 87, 88, 89, 116, 132, 138, 152, 153, 178, 184, 196, 233, 236, 240, 270]}, "(ζ, ζ, 0)": {"ζ = 0": [0, 0, 0, 29, 29, 29, 29, 67, 76, 76, 125, 146, 161, 161, 161, 161, 238, 238, 250, 256, 263], "ζ = 1/6*": [36, 41, 41, 57, 57, 68, 76, 81, 89, 100, 126, 133, 157, 159, 174, 174, 217, 238, 245, 245, 256], "ζ = 1/4*": [46, 47, 58, 66, 77, 84, 86, 88, 88, 111, 130, 131, 159, 162, 175, 175, 196, 231, 234, 249, 262], "ζ = 1/3*": [48, 53, 54, 69, 81, 86, 87, 102, 102, 108, 130, 130, 166, 167, 169, 169, 189, 229, 229, 257, 257], "ζ = 1/2": [33, 56, 60, 62, 66, 66, 87, 88, 89, 116, 132, 138, 152, 153, 178, 184, 196, 233, 236, 240, 270]}, "(0, 0, ζ)": {"ζ = 0": [0, 0, 0, 29, 29, 29, 29, 67, 76, 76, 125, 146, 161, 161, 161, 161, 238, 238, 250, 256, 263], "ζ = 3/8*": [4, 4, 9, 27, 27, 30, 30, 66, 76, 76, 125, 146, 161, 161, 161, 161, 238, 238, 251, 256, 265], "ζ = 3/4*": [8, 8, 16, 26, 26, 31, 31, 63, 76, 76, 126, 145, 161, 161, 161, 161, 238, 238, 255, 257, 267], "ζ = 9/8*": [12, 12, 22, 24, 24, 31, 31, 61, 76, 76, 126, 145, 161, 161, 161, 161, 238, 238, 256, 261, 268], "ζ = 3/2": [13, 13, 23, 23, 24, 31, 31, 60, 76, 76, 127, 145, 161, 161, 161, 161, 238, 238, 256, 263, 268]}}, "density_of_states": {"bin_width_cm-1": 20, "percent_of_modes": [1, 6, 13, 11, 13, 3, 9, 8, 10, 3, 2, 8, 9, 3]}, "mean_frequency_cm-1": 133, "mean_frequency_by_element_cm-1": {"Mg": 217, "Ga": 155, "Te": 100}, "debye_temperature_of_the_mean_frequency_K": 255, "widest_gap_cm-1": 7, "branch_groups": [{"branches": 10, "range_cm-1": [0, 117], "kinetic_energy_percent": {"Te": 80, "Ga": 17}}, {"branches": 11, "range_cm-1": [124, 271], "kinetic_energy_percent": {"Ga": 39, "Te": 36, "Mg": 24}}], "zero_point_energy_meV_per_atom": 24.7, "vibrational_free_energy_meV_per_atom": {"50 K": 23, "100 K": 17, "200 K": -9, "298 K": -47, "600 K": -205, "1000 K": -475}, "vibrational_entropy_J_per_K_mol_atoms": {"50 K": 7.4, "100 K": 17.5, "200 K": 31.9, "298 K": 41.2, "600 K": 58.2, "1000 K": 70.9}, "isochoric_heat_capacity_J_per_K_mol_atoms": {"50 K": 10.8, "100 K": 18.1, "200 K": 22.7, "298 K": 23.9, "600 K": 24.7, "1000 K": 24.8}, "isochoric_specific_heat_at_298_K_J_per_g_K": 0.248, "mean_on_site_force_constant_N_per_m": {"Mg": 73, "Ga": 118, "Te": 98}, "rms_displacement_along_one_axis_at_298_K_Å": {"Mg": 0.162, "Ga": 0.127, "Te": 0.131}, "rms_displacement_along_one_axis_at_0_K_Å": {"Mg": 0.066, "Ga": 0.047, "Te": 0.043}, "rms_displacement_by_axis_at_298_K_Å": {"Mg": {"c": 0.167, "perpendicular to c": 0.16}, "Ga": {"c": 0.135, "perpendicular to c": 0.123}, "Te": {"c": 0.129, "perpendicular to c": 0.132}}}, "structure": {"cell": {"a": 4.217, "c": 41.854}, "sites": [["Mg", "3a", 0, 0, 0], ["Ga", "6c", 0, 0, 0.2365], ["Te", "6c", 0, 0, 0.1251], ["Te", "6c", 0, 0, 0.2969]], "relaxed_in": "r²SCAN+rVV10", "starting_structure": "a guess, made by putting other elements into a known structure and scaling its cell"}, "ground_state": {"method": "r²SCAN+rVV10", "program": "dft", "energy_above_hull_meV_per_atom": 27, "magnetic_order": "none"}, "notes_on_the_results": {"notes": ["With so small a gap the electrons are smeared by 0.15 eV, as a metal's are, which can put some of them across it.", "The zone's boundary is listed only where a wave doubles the cell. The softest mode there has 80% of its kinetic energy on Te and 14% on Ga, and moves the atoms mostly perpendicular to c.", "The displacements are rough, since they rest on long waves that slide layers, chains or molecules past one another.", "The remaining notes are on the crystal's structure and ground state.", "The crystal lies 27 meV per atom above another structure of this formula, one built by analogy with a form of ZnGa₂Te₄, in space group I-4.", "In r²SCAN+rVV10, a gap as narrow as this crystal's is often half the real one, or less."]}, "run_times": {"this_property": ["r²SCAN+rVV10 single point, 34 runs: from 9 s (7 atoms, 784 k-points) to 2.3 min (14 atoms, 968 k-points) on 16 vCPUs (AMD EPYC), summing to 37 min.", "phonopy, phonon spectrum and thermal properties from given force constants (7 atoms): 2 s on 4 vCPUs (AMD EPYC).", "phonopy, phonon density of states from given force constants (7 atoms): 1 s on 4 vCPUs (AMD EPYC).", "phonopy, phonon dispersion from given force constants (7 atoms): 1 s on 4 vCPUs (AMD EPYC).", "Together these used 9.8 vCPU-hours."]}}